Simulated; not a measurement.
{"property": "local vibrational modes of a defect", "host": "4H-SiC", "formula": "SiC", "defect": "C on a site of Si paired with F on a site of C", "symbol": "C_Si–F_C", "charge": "+3", "space_group_of_the_host": "P6_3mc", "series": ["Local modes of C on a site of Si paired with another defect, in 4H-SiC", "Local modes of C_Si–F_C in 4H-SiC, by charge", "Local modes of C_Si–F_C(+3) across hosts"], "method": "Every value is calculated by DFT, and not measured, in the plane-wave PAW program VASP 6.6.1, and is in the meta-GGA r²SCAN unless it's under another method's name. The cell has 96 sites, on the lattice of r²SCAN in our DFT code, with one mean-value k-point, a cutoff of 500 eV and the PAW files C_GW_new, F_GW_new and Si. Its charge has a uniform background, and its forces no correction for that. Each run began with a rough one in PBEsol, from neutral atoms, whose mismatch in charge can set off a BRMIX warning there. The form and spin that it starts from were the lowest at this charge in HSE06, in a search of many sites, shapes and spins in our DFT code, on an earlier build, in which this charge is stable for some Fermi levels. That leaves out states whose carrier spreads into the host's bands. Such a search misses a lower form in about 4% of cases. r²SCAN relaxed that start, and moved each light atom (C#1 and F#2) by ±0.02 Å along three axes. The other force constants began as the perfect supercell's in r²SCAN, with guessed springs for new bonds. Those that a local mode needs were then calculated, by further moves along it, until at least 95% of it lay along calculated moves. That analysis is by our own code. To compare methods, the screened hybrid HSE06 and the GGAs PBEsol and RPBE were each set to relax the defect in that cell, and to move it there along the highest of those modes, up to three (only the highest of a degenerate set), allowing for a small change in their shape. All keep that one lattice. Each method's own would change its values. There is no dispersion term, spin–orbit coupling, temperature or zero-point expansion of the lattice.", "lab_check": "For modes of heavier atoms, r²SCAN passed a check against 45 measured lines in semiconductors, with none in an oxide. It found no mode for one. Its harmonic values of the rest were 2.0% off on average and 9% at worst, and its changes between defects in one host were 8% off, with the right sign in 269 of the 270 that were over 3%. HSE06 was about 2% off, and PBEsol and RPBE 3 to 4% too low. Over both H and heavier atoms, 45 isotope shifts were 4.6% off. Most of the measured lines were read in abstracts, reviews and tables, and no mode in a gap of the host's bands was among them.", "known_error": "In 95 defects in oxides, nitrides and other crystals with wide gaps, a cell of about twice this size changed local modes by 0.5% on average and 2.6% at most, but for one that relaxed otherwise. A 2×2×2 k-mesh changed those of about 120 defects by 0.2% on average and 3% at most. Harder PAW files at 950 eV changed 115 defects' modes by 0.5% on average and 7% at most. Moving every atom changed three defects' by at most 0.2%. A mode near a band's edge can count as local in one cell and not in another, and one can be missed if it's weakly localised, above all in a gap, or if it lies mostly on a displaced neighbour. Under 1,000 cm⁻¹ HSE06's values, which come from its forces, are now and then rough. ", "definitions": "A local mode here lies outside the perfect crystal's phonon bands (over 1% above their top, or in a gap and 2.5% clear of them), and has at least 30% of its kinetic energy on the light atoms and their neighbours. The defect's other atoms may have modes of their own, which are given apart, and only where they were calculated and lie over 2% above the bands. The point group is that of the atoms within about 3 Å of the defect, to 0.05 Å. Modes that it makes degenerate are given as one, at their mean, since the cell's shape and its k-points can split them, and can lower the point group too. Wavenumbers are harmonic unless they're called anharmonic, and are for each element's commonest isotope. Whether a mode shows in infrared absorption or Raman scattering isn't calculated. A light atom's force constants and own wavenumbers are with every other atom held, along its three principal axes, and aren't lines of a spectrum. Its quartiles are those of the wavenumbers among which its kinetic energy along that axis is shared once all atoms move. Inside the host's bands these are rough, since they rest mostly on the perfect crystal's force constants, and are no sharp lines. A small v is a vacancy.", "structure_in_r²SCAN": {"shape": "One C lies 0.50 Å from a 4-fold site of Si, with 3 C at 1.52 to 1.53 Å. One F lies 0.34 Å from a 4-fold site of C, with 3 Si at 1.91 to 2.34 Å. Those two atoms are 2.67 Å apart.", "point_group": "Cs", "atoms_Å": {"C#1": "0.000 0.000 0.000", "F#2": "2.224 1.294 -0.725", "C#3": "0.357 -1.309 -0.687", "C#4": "-0.959 0.964 -0.684", "C#5": "0.346 0.199 1.477", "Si#6": "1.982 3.087 -0.107", "Si#7": "3.673 0.169 -0.102", "Si#8": "1.965 1.141 -3.044"}, "largest_force_left_eV/Å": 0.009}, "electrons_in_r²SCAN": {"net_spin_μB": 0, "least_gap_within_one_spin_at_the_k_point_eV": 1.79, "energies_of_other_net_spins_above_it_unrelaxed_eV": {"2 μB": 1.78}}, "top_of_the_host's_phonon_bands_in_r²SCAN": "956 cm⁻¹, from the force constants of a perfect cell of 160 sites. Those lack the long-range field of the longest longitudinal optical waves, which may lie higher, or in a gap. Without that field a gap among the optical bands can also close, and a mode in it then isn't listed.", "local_modes": [{"r²SCAN_wavenumber_cm⁻¹": 1020, "degeneracy": 1, "lies": "7% above the host's phonon bands", "shares_of_its_kinetic_energy": {"C#1": 0.54, "C#3": 0.15, "C#4": 0.13, "C#5": 0.06}, "moves_for_a_longest_of_1": {"C#1": "-0.49 0.87 0.05", "C#3": "0.28 -0.42 -0.15", "C#4": "0.20 -0.43 0.10", "C#5": "0.16 -0.28 -0.01"}, "changes_of_bonds_with_those_moves": {"C#1–C#3": 1.38, "C#1–C#4": -1.28}, "direction_of_C#1's_move": "87° from the c axis", "isotopes_in_r²SCAN": [{"change": "¹³C in place of ¹²C at C#1", "wavenumber_cm⁻¹": 1000, "shift_cm⁻¹": -20.7}], "by_method_cm⁻¹": {"r²SCAN": 1020, "HSE06": 1051, "PBEsol": 1037, "RPBE": 1026}, "methods'_range_as_%_of_their_mean": 2.9}, {"r²SCAN_wavenumber_cm⁻¹": 1011, "degeneracy": 1, "lies": "6% above the host's phonon bands, but so near them that the longest longitudinal optical waves, which the cell lacks, may reach it", "shares_of_its_kinetic_energy": {"C#1": 0.5, "C#5": 0.13, "C#4": 0.1, "C#3": 0.09}, "moves_for_a_longest_of_1": {"C#1": "-0.30 -0.12 -0.95", "C#3": "0.02 0.13 0.40", "C#4": "0.14 -0.09 0.40", "C#5": "0.23 0.11 0.44", "Si#6": "-0.01 0.02 -0.05", "Si#7": "0.01 -0.02 -0.05"}, "changes_of_bonds_with_those_moves": {"C#1–C#3": -0.74, "C#1–C#4": -0.87, "C#1–C#5": 1.49}, "direction_of_C#1's_move": "19° from the c axis", "isotopes_in_r²SCAN": [{"change": "¹³C in place of ¹²C at C#1", "wavenumber_cm⁻¹": 992, "shift_cm⁻¹": -18.8}], "by_method_cm⁻¹": {"r²SCAN": 1011, "HSE06": 1040, "PBEsol": 1030, "RPBE": 1019}, "methods'_range_as_%_of_their_mean": 2.9}], "light_atoms_in_r²SCAN": [{"atom": "C#1", "neighbours_Å": {"C#3": 1.521, "C#4": 1.522, "C#5": 1.53}, "principal_axes": [{"axis": "-0.47 0.88 0.10", "force_constant_eV/Å²": 31.4, "own_wavenumber_cm⁻¹": 844, "quartiles_cm⁻¹": [570, 1020, 1020]}, {"axis": "-0.33 -0.08 -0.94", "force_constant_eV/Å²": 30.6, "own_wavenumber_cm⁻¹": 833, "quartiles_cm⁻¹": [550, 1010, 1010]}, {"axis": "0.81 0.48 -0.33", "force_constant_eV/Å²": 22.3, "own_wavenumber_cm⁻¹": 710, "quartiles_cm⁻¹": [560, 790, 810]}]}, {"atom": "F#2", "neighbours_Å": {"Si#6": 1.912, "Si#7": 1.938, "Si#8": 2.339}, "principal_axes": [{"axis": "-0.83 -0.56 0.00", "force_constant_eV/Å²": 6.6, "own_wavenumber_cm⁻¹": 307, "quartiles_cm⁻¹": [250, 290, 330]}, {"axis": "-0.25 0.37 0.89", "force_constant_eV/Å²": 4.12, "own_wavenumber_cm⁻¹": 243, "quartiles_cm⁻¹": [180, 180, 250]}, {"axis": "-0.50 0.74 -0.45", "force_constant_eV/Å²": 3.73, "own_wavenumber_cm⁻¹": 231, "quartiles_cm⁻¹": [160, 160, 230]}]}], "bonds_by_method_Å": {"mean from C#1 to C#3, C#4 and C#5": {"r²SCAN": 1.524, "HSE06": 1.519, "PBEsol": 1.516, "RPBE": 1.522}, "mean from F#2 to Si#6 and Si#7": {"r²SCAN": 1.925, "HSE06": 1.924, "PBEsol": 1.96, "RPBE": 1.978}}, "host_crystal": {"primitive_cell_Å": ["3.0779 0.0000 0.0000", "-1.5390 2.6655 0.0000", "0.0000 0.0000 10.0772"], "supercell_matrices": {"96 sites": [[4, 2, 0], [-2, 2, 0], [1, 2, 1]]}}, "run_times": ["r²SCAN relaxation, force constants and local modes, in VASP, in the small cell (96 atoms): 4,903 s on 16 vCPUs (AMD EPYC).", "HSE06 relaxation and displacements, in VASP, in the small cell (96 atoms): 1,308 s on 32 vCPUs (AMD EPYC).", "PBEsol relaxation and displacements, in VASP, in the small cell (96 atoms): 480 s on 16 vCPUs (AMD EPYC).", "RPBE relaxation and displacements, in VASP, in the small cell (96 atoms): 377 s on 16 vCPUs (AMD EPYC).", "r²SCAN single point at another spin, in VASP, in the small cell (96 atoms): 256 s on 16 vCPUs (AMD EPYC)."]}